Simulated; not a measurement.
{"series": "Clusters of 3 atoms on Ag(111)", "what_changes": "the metal", "about": "These values are gathered from the members' own records, and the series may have further members that aren't given here. A pair of members is compared in the methods that have both. The methods disagree on it if two put it in opposite orders, each by more than any stated margin, and it's otherwise too close to tell if one is within that margin. Signs are counted likewise. A percentage is null where the mean size is within the margin. Agreement between methods doesn't show that they're right.", "quantities": [{"quantity": "heaped less flat, for the whole cluster (positive if flat is lower), in eV", "methods_and_checks": ["Slab DFT in our DFT code, on the lowest flat and heaped clusters that a search with learned potentials and DFT found. Each semilocal method relaxed those, and any hybrid's or VASP's values are single points. A positive binding is a gain. One that breaks or much stretches a bond of the slab counts as reacted, and is used only where no other was found, or where most clusters react. A cluster is heaped if an atom sits on top of others, or stands over 1.2 Å above one and clearly further from the slab, so an upright one counts. Any other is called flat, and can be tilted, puckered or even three-dimensional. Either may be a saddle. This method missed our own marks against measurements. In r²SCAN+rVV10, dimers' binding on metals had a median error of 47% (0.09 eV; always guessing the measured median gives 34%), too strong in 6 of 14, with the right sign in 10 of 11 changes over 0.1 eV. Lone atoms' binding, nearly all on metals, had a median error of 26% (0.53 eV; always guessing the measured median gives 15%), too strong in 21 of 26, with the right sign in 48 of 62 changes over 0.1 eV. Whether the flat cluster of six is the lower gave the observed wetting in 50 of 59 pairs, and wrongly said 'wets' in 9 and 'does not wet' in 0, while guessing that metals alone are wetted gets 50. No nitride, silica or passivated face was among these. The search can miss a form's lowest cluster, and the slab, its mesh or a sheet's cell can be too small. A search of twice the effort from another seed, on 25 random pairs whose surface mostly stays intact, ended over 0.1 eV lower for 8 of 129 structures and as much higher for 1 (by at most 1.2 eV, or 11% of that one's binding against free atoms). It found 6 forms that the first hadn't, and missed 3. With a denser mesh (and a metal one layer thicker) or a wider sheet, the binding per atom of 12 clusters of four against free atoms moved by at most 0.09 eV (2%). Heaped less flat moved by at most 0.11 eV (10% of its mean size), but for one case whose new search missed the lowest heap, by 2.0 eV."], "members": [{"member": "Ag", "r²SCAN+rVV10": 0.81, "RPBE": 0.32, "PBEsol": 0.75}, {"member": "Au", "r²SCAN+rVV10": 0.88, "RPBE": 0.43, "PBEsol": 0.76}, {"member": "Cu", "r²SCAN+rVV10": 0.84, "RPBE": 0.45, "PBEsol": 0.84}, {"member": "Mn", "r²SCAN+rVV10": 1.2, "RPBE": 0.81}, {"member": "Pt", "note": "Its own record lists doubts.", "r²SCAN+rVV10": 1.38, "RPBE": 0.96, "PBEsol": 1.26}, {"member": "Rh", "r²SCAN+rVV10": 1.61, "PBEsol": 1.72}, {"member": "Sn", "note": "Its own record lists doubts.", "r²SCAN+rVV10": 1.23, "RPBE": 0.88, "PBEsol": 1.19}], "agreement": {"margin": 0.05, "all methods": {"on_each_member's_sign": {"agree": 7, "disagree": 0}, "on_each_pair's_order": {"agree": 16, "disagree": 0, "too_close_to_tell": 4}}, "RPBE against r²SCAN+rVV10": {"on_each_member's_sign": {"agree": 6, "disagree": 0}, "on_each_pair's_order": {"agree": 12, "disagree": 0, "too_close_to_tell": 3}, "mean_difference": -0.415, "mean_absolute_difference_as_percent_of_the_mean_size": 39.3, "mean_absolute_difference_in_changes_between_members_as_percent_of_their_mean_size": 21.0}, "PBEsol against r²SCAN+rVV10": {"on_each_member's_sign": {"agree": 6, "disagree": 0}, "on_each_pair's_order": {"agree": 12, "disagree": 0, "too_close_to_tell": 3}, "mean_difference": -0.0383, "mean_absolute_difference_as_percent_of_the_mean_size": 6.7, "mean_absolute_difference_in_changes_between_members_as_percent_of_their_mean_size": 25.6}}}, {"quantity": "binding per atom, against lone adatoms, in eV", "methods_and_checks": ["Slab DFT in our DFT code, on the lowest flat and heaped clusters that a search with learned potentials and DFT found. Each semilocal method relaxed those, and any hybrid's or VASP's values are single points. A positive binding is a gain. One that breaks or much stretches a bond of the slab counts as reacted, and is used only where no other was found, or where most clusters react. A cluster is heaped if an atom sits on top of others, or stands over 1.2 Å above one and clearly further from the slab, so an upright one counts. Any other is called flat, and can be tilted, puckered or even three-dimensional. Either may be a saddle. This method missed our own marks against measurements. In r²SCAN+rVV10, dimers' binding on metals had a median error of 47% (0.09 eV; always guessing the measured median gives 34%), too strong in 6 of 14, with the right sign in 10 of 11 changes over 0.1 eV. Lone atoms' binding, nearly all on metals, had a median error of 26% (0.53 eV; always guessing the measured median gives 15%), too strong in 21 of 26, with the right sign in 48 of 62 changes over 0.1 eV. Whether the flat cluster of six is the lower gave the observed wetting in 50 of 59 pairs, and wrongly said 'wets' in 9 and 'does not wet' in 0, while guessing that metals alone are wetted gets 50. No nitride, silica or passivated face was among these. The search can miss a form's lowest cluster, and the slab, its mesh or a sheet's cell can be too small. A search of twice the effort from another seed, on 25 random pairs whose surface mostly stays intact, ended over 0.1 eV lower for 8 of 129 structures and as much higher for 1 (by at most 1.2 eV, or 11% of that one's binding against free atoms). It found 6 forms that the first hadn't, and missed 3. With a denser mesh (and a metal one layer thicker) or a wider sheet, the binding per atom of 12 clusters of four against free atoms moved by at most 0.09 eV (2%). Heaped less flat moved by at most 0.11 eV (10% of its mean size), but for one case whose new search missed the lowest heap, by 2.0 eV."], "members": [{"member": "Ag", "r²SCAN+rVV10": 0.16, "RPBE": 0.07, "PBEsol": 0.15}, {"member": "Al", "r²SCAN+rVV10": 0.5, "RPBE": 0.48, "PBEsol": 0.4}, {"member": "Au", "r²SCAN+rVV10": 0.17, "RPBE": 0.07, "PBEsol": 0.19}, {"member": "Bi", "r²SCAN+rVV10": 0.43, "RPBE": 0.43, "PBEsol": 0.44}, {"member": "Co", "r²SCAN+rVV10": 0.46, "RPBE": 0.64}, {"member": "Cu", "r²SCAN+rVV10": 0.29, "RPBE": 0.22, "PBEsol": 0.28}, {"member": "Fe", "r²SCAN+rVV10": 0.65, "RPBE": 0.78}, {"member": "In", "r²SCAN+rVV10": 0.21, "RPBE": 0.14, "PBEsol": 0.18}, {"member": "Ir", "r²SCAN+rVV10": 1.46, "RPBE": 1.4, "PBEsol": 1.57}, {"member": "Mg", "r²SCAN+rVV10": 0.14, "RPBE": 0.17, "PBEsol": 0.05}, {"member": "Mn", "r²SCAN+rVV10": 0.34, "RPBE": 0.39, "PBEsol": 0.38}, {"member": "Mo", "r²SCAN+rVV10": 1.29, "RPBE": 1.69, "PBEsol": 2.19}, {"member": "Nb", "note": "Its own record lists doubts.", "r²SCAN+rVV10": 1.81, "RPBE": 1.99, "PBEsol": 2.25}, {"member": "Ni", "r²SCAN+rVV10": 0.61, "RPBE": 0.63}, {"member": "Pd", "note": "Its own record lists doubts.", "r²SCAN+rVV10": 0.39, "RPBE": 0.29, "PBEsol": 0.42}, {"member": "Pt", "note": "Its own record lists doubts.", "r²SCAN+rVV10": 0.6, "RPBE": 0.48, "PBEsol": 0.61}, {"member": "Re", "r²SCAN+rVV10": 2.08, "RPBE": 2.19, "PBEsol": 2.6}, {"member": "Rh", "r²SCAN+rVV10": 0.99, "RPBE": 0.94, "PBEsol": 1.11}, {"member": "Ru", "r²SCAN+rVV10": 1.3, "RPBE": 1.45, "PBEsol": 1.74}, {"member": "Sb", "r²SCAN+rVV10": 0.42, "RPBE": 0.43, "PBEsol": 0.44}, {"member": "Sn", "note": "Its own record lists doubts.", "r²SCAN+rVV10": 0.57, "RPBE": 0.53, "PBEsol": 0.51}, {"member": "Ti", "r²SCAN+rVV10": 0.74, "RPBE": 1.01, "PBEsol": 1.07}, {"member": "W", "note": "A reacted structure lies 1.2 eV lower in r²SCAN+rVV10. Its own record lists doubts.", "r²SCAN+rVV10": 2.4, "RPBE": 2.52, "PBEsol": 2.95}, {"member": "Zn", "r²SCAN+rVV10": 0.2, "RPBE": 0.13, "PBEsol": 0.14}], "agreement": {"margin": 0.04, "RPBE against r²SCAN+rVV10": {"on_each_member's_sign": {"agree": 24, "disagree": 0}, "on_each_pair's_order": {"agree": 246, "disagree": 6, "too_close_to_tell": 24}, "mean_difference": 0.0358, "mean_absolute_difference_as_percent_of_the_mean_size": 13.4, "mean_absolute_difference_in_changes_between_members_as_percent_of_their_mean_size": 21.5}, "PBEsol against r²SCAN+rVV10": {"on_each_member's_sign": {"agree": 21, "disagree": 0}, "on_each_pair's_order": {"agree": 189, "disagree": 2, "too_close_to_tell": 19}, "mean_difference": 0.151, "mean_absolute_difference_as_percent_of_the_mean_size": 23.7, "mean_absolute_difference_in_changes_between_members_as_percent_of_their_mean_size": 37.8}}}, {"quantity": "energy per atom over the bulk metal, in eV", "methods_and_checks": ["Slab DFT in our DFT code, on the lowest flat and heaped clusters that a search with learned potentials and DFT found. Each semilocal method relaxed those, and any hybrid's or VASP's values are single points. A positive binding is a gain. One that breaks or much stretches a bond of the slab counts as reacted, and is used only where no other was found, or where most clusters react. A cluster is heaped if an atom sits on top of others, or stands over 1.2 Å above one and clearly further from the slab, so an upright one counts. Any other is called flat, and can be tilted, puckered or even three-dimensional. Either may be a saddle. This method missed our own marks against measurements. In r²SCAN+rVV10, dimers' binding on metals had a median error of 47% (0.09 eV; always guessing the measured median gives 34%), too strong in 6 of 14, with the right sign in 10 of 11 changes over 0.1 eV. Lone atoms' binding, nearly all on metals, had a median error of 26% (0.53 eV; always guessing the measured median gives 15%), too strong in 21 of 26, with the right sign in 48 of 62 changes over 0.1 eV. Whether the flat cluster of six is the lower gave the observed wetting in 50 of 59 pairs, and wrongly said 'wets' in 9 and 'does not wet' in 0, while guessing that metals alone are wetted gets 50. No nitride, silica or passivated face was among these. The search can miss a form's lowest cluster, and the slab, its mesh or a sheet's cell can be too small. A search of twice the effort from another seed, on 25 random pairs whose surface mostly stays intact, ended over 0.1 eV lower for 8 of 129 structures and as much higher for 1 (by at most 1.2 eV, or 11% of that one's binding against free atoms). It found 6 forms that the first hadn't, and missed 3. With a denser mesh (and a metal one layer thicker) or a wider sheet, the binding per atom of 12 clusters of four against free atoms moved by at most 0.09 eV (2%). Heaped less flat moved by at most 0.11 eV (10% of its mean size), but for one case whose new search missed the lowest heap, by 2.0 eV."], "members": [{"member": "Ag", "r²SCAN+rVV10": 0.62, "RPBE": 0.4, "PBEsol": 0.6}, {"member": "Al", "r²SCAN+rVV10": 0.59, "RPBE": 0.65, "PBEsol": 0.51}, {"member": "Au", "r²SCAN+rVV10": 0.54, "RPBE": 0.26, "PBEsol": 0.56}, {"member": "Co", "r²SCAN+rVV10": 1.83, "RPBE": 1.84}, {"member": "Cu", "r²SCAN+rVV10": 1.09, "RPBE": 0.87, "PBEsol": 1.04}, {"member": "Fe", "r²SCAN+rVV10": 1.82, "RPBE": 1.69}, {"member": "Ir", "r²SCAN+rVV10": 2.83, "RPBE": 2.53, "PBEsol": 2.94}, {"member": "Mg", "r²SCAN+rVV10": 0.14, "RPBE": 0.27, "PBEsol": 0.04}, {"member": "Mo", "r²SCAN+rVV10": 2.76, "RPBE": 2.52, "PBEsol": 2.69}, {"member": "Nb", "note": "Its own record lists doubts.", "r²SCAN+rVV10": 2.39, "RPBE": 2.25, "PBEsol": 2.36}, {"member": "Ni", "r²SCAN+rVV10": 1.63, "RPBE": 1.45}, {"member": "Pd", "note": "Its own record lists doubts.", "r²SCAN+rVV10": 0.99, "RPBE": 0.74, "PBEsol": 1.05}, {"member": "Pt", "note": "Its own record lists doubts.", "r²SCAN+rVV10": 1.47, "RPBE": 1.16, "PBEsol": 1.56}, {"member": "Re", "r²SCAN+rVV10": 3.66, "RPBE": 3.42, "PBEsol": 3.71}, {"member": "Rh", "r²SCAN+rVV10": 2.02, "RPBE": 1.79, "PBEsol": 2.17}, {"member": "Ru", "r²SCAN+rVV10": 2.69, "RPBE": 2.57, "PBEsol": 2.98}, {"member": "Ti", "r²SCAN+rVV10": 1.59, "RPBE": 1.65, "PBEsol": 1.66}, {"member": "W", "note": "A reacted structure lies 1.2 eV lower in r²SCAN+rVV10. Its own record lists doubts.", "r²SCAN+rVV10": 3.61, "RPBE": 3.28, "PBEsol": 3.45}, {"member": "Zn", "r²SCAN+rVV10": 0.4, "RPBE": 0.27, "PBEsol": 0.33}], "agreement": {"margin": 0.04, "RPBE against r²SCAN+rVV10": {"on_each_member's_sign": {"agree": 19, "disagree": 0}, "on_each_pair's_order": {"agree": 160, "disagree": 2, "too_close_to_tell": 9}, "mean_difference": -0.161, "mean_absolute_difference_as_percent_of_the_mean_size": 11.0, "mean_absolute_difference_in_changes_between_members_as_percent_of_their_mean_size": 12.3}, "PBEsol against r²SCAN+rVV10": {"on_each_member's_sign": {"agree": 15, "disagree": 0, "too_close_to_tell": 1}, "on_each_pair's_order": {"agree": 114, "disagree": 2, "too_close_to_tell": 4}, "mean_difference": 0.0162, "mean_absolute_difference_as_percent_of_the_mean_size": 5.2, "mean_absolute_difference_in_changes_between_members_as_percent_of_their_mean_size": 9.4}}}]}